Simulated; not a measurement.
{"series": "Guests on sites of Al at the intrinsic stacking fault on (1 1 1) in zinc-blende AlSb", "what_changes": "the guest", "about": "These values are gathered from the members' own records, and the series may have further members that aren't given here. A pair of members is compared in the methods that have both. The methods disagree on it if two put it in opposite orders, each by more than any stated margin, and it's otherwise too close to tell if one is within that margin. Signs are counted likewise. A percentage is null where the mean size is within the margin. Agreement between methods doesn't show that they're right.", "quantities": [{"quantity": "the segregation energy on the site nearest the fault's middle, in eV", "methods_and_checks": [{"for": ["Be on a site of Al, at a charge of −1", "Mg on a site of Al, at a charge of −1", "Ca on a site of Al, at a charge of −1", "Zn on a site of Al, at a charge of −1", "Cd on a site of Al, at a charge of −1"], "about": "Each energy is against a site far from the fault, and is negative where the fault binds the guest. The fault is polar: in r²SCAN an electron's potential energy steps by +0.005 eV across it, as the height rises towards the cation face. So a negative guest lies 0.005 eV higher anywhere above the fault, until free carriers screen the step. Its energies are shifted to count from the crystal on the other side, with the repeated cell's own field taken out. Every method takes r²SCAN's step, so they agree more than they otherwise would. r²SCAN relaxed a member in VASP 6.6.1, with plane waves and PAW, and any other functional is a single point on that structure, scaled to its own volume but for HSE06, which had one k-point and adds r²SCAN's change from that to its mesh. No segregation energy has been checked against a measurement. Any checks and tests that are quoted were made in another program, our DFT code, on like cells. On 33 cases in semiconductors, the two programs' segregation energies differed on average by 0.005 eV (2%) in r²SCAN and 0.004 (2%) in HSE06, and at most by 0.04 of 1.5 eV."}, {"for": ["B on a site of Al, neutral", "Sc on a site of Al, neutral", "Ga on a site of Al, neutral", "As on a site of Al, neutral", "Y on a site of Al, neutral", "In on a site of Al, neutral", "Sb on a site of Al, neutral", "Tl on a site of Al, neutral"], "about": "Each energy is against a site far from the fault, and is negative where the fault binds the guest. r²SCAN relaxed a member in VASP 6.6.1, with plane waves and PAW, and any other functional is a single point on that structure, scaled to its own volume but for HSE06, which had one k-point and adds r²SCAN's change from that to its mesh. No segregation energy has been checked against a measurement. Any checks and tests that are quoted were made in another program, our DFT code, on like cells. On 33 cases in semiconductors, the two programs' segregation energies differed on average by 0.005 eV (2%) in r²SCAN and 0.004 (2%) in HSE06, and at most by 0.04 of 1.5 eV."}, {"for": ["C on a site of Al, at a charge of +1", "Si on a site of Al, at a charge of +1", "Ti on a site of Al, at a charge of +1", "Ge on a site of Al, at a charge of +1", "Zr on a site of Al, at a charge of +1", "Sn on a site of Al, at a charge of +1"], "about": "Each energy is against a site far from the fault, and is negative where the fault binds the guest. The fault is polar: in r²SCAN an electron's potential energy steps by +0.005 eV across it, as the height rises towards the cation face. So a positive guest lies 0.005 eV higher anywhere below the fault, until free carriers screen the step. Its energies are shifted to count from the crystal on the other side, with the repeated cell's own field taken out. Every method takes r²SCAN's step, so they agree more than they otherwise would. r²SCAN relaxed a member in VASP 6.6.1, with plane waves and PAW, and any other functional is a single point on that structure, scaled to its own volume but for HSE06, which had one k-point and adds r²SCAN's change from that to its mesh. No segregation energy has been checked against a measurement. Any checks and tests that are quoted were made in another program, our DFT code, on like cells. On 33 cases in semiconductors, the two programs' segregation energies differed on average by 0.005 eV (2%) in r²SCAN and 0.004 (2%) in HSE06, and at most by 0.04 of 1.5 eV."}], "members": [{"member": "Be on a site of Al, at a charge of −1", "r2SCAN": 0.04, "HSE06": 0.032, "PBEsol": 0.035}, {"member": "B on a site of Al, neutral", "r2SCAN": 0.037, "HSE06": 0.027, "PBEsol": 0.026}, {"member": "C on a site of Al, at a charge of +1", "r2SCAN": 0.018, "HSE06": 0.007, "PBEsol": 0.007}, {"member": "Mg on a site of Al, at a charge of −1", "r2SCAN": -0.024, "HSE06": -0.025, "PBEsol": -0.021}, {"member": "Si on a site of Al, at a charge of +1", "r2SCAN": 0.009, "HSE06": 0.011, "PBEsol": 0.009}, {"member": "Ca on a site of Al, at a charge of −1", "r2SCAN": -0.129, "HSE06": -0.118, "PBEsol": -0.112}, {"member": "Sc on a site of Al, neutral", "r2SCAN": -0.075, "HSE06": -0.068, "PBEsol": -0.07}, {"member": "Ti on a site of Al, at a charge of +1", "r2SCAN": -0.052, "HSE06": -0.044, "PBEsol": -0.054}, {"member": "Zn on a site of Al, at a charge of −1", "r2SCAN": 0.018, "HSE06": 0.01, "PBEsol": 0.02}, {"member": "Ga on a site of Al, neutral", "r2SCAN": 0.009, "HSE06": 0.007, "PBEsol": 0.01}, {"member": "Ge on a site of Al, at a charge of +1", "r2SCAN": 0.009, "HSE06": 0.012, "PBEsol": 0.012}, {"member": "As on a site of Al, neutral", "r2SCAN": -0.127, "HSE06": -0.116, "PBEsol": -0.129}, {"member": "Y on a site of Al, neutral", "r2SCAN": -0.133, "HSE06": -0.119, "PBEsol": -0.121}, {"member": "Zr on a site of Al, at a charge of +1", "r2SCAN": -0.1, "HSE06": -0.09, "PBEsol": -0.099}, {"member": "Cd on a site of Al, at a charge of −1", "r2SCAN": -0.016, "HSE06": -0.017, "PBEsol": -0.007}, {"member": "In on a site of Al, neutral", "r2SCAN": -0.018, "HSE06": -0.014, "PBEsol": -0.011}, {"member": "Sn on a site of Al, at a charge of +1", "r2SCAN": -0.011, "HSE06": -0.004, "PBEsol": -0.004}, {"member": "Sb on a site of Al, neutral", "r2SCAN": -0.189, "HSE06": -0.174, "PBEsol": -0.188}, {"member": "Tl on a site of Al, neutral", "r2SCAN": -0.02, "HSE06": -0.013, "PBEsol": -0.01}], "agreement": {"margin": 0.01, "all methods": {"on_each_member's_sign": {"agree": 11, "disagree": 0, "too_close_to_tell": 8}, "on_each_pair's_order": {"agree": 147, "disagree": 0, "too_close_to_tell": 24}}, "HSE06 against r2SCAN": {"on_each_member's_sign": {"agree": 13, "disagree": 0, "too_close_to_tell": 6}, "on_each_pair's_order": {"agree": 148, "disagree": 0, "too_close_to_tell": 23}, "mean_difference": 0.00305, "mean_absolute_difference_as_percent_of_the_mean_size": 13.5, "mean_absolute_difference_in_changes_between_members_as_percent_of_their_mean_size": 12.6}, "PBEsol against r2SCAN": {"on_each_member's_sign": {"agree": 12, "disagree": 0, "too_close_to_tell": 7}, "on_each_pair's_order": {"agree": 147, "disagree": 0, "too_close_to_tell": 24}, "mean_difference": 0.00247, "mean_absolute_difference_as_percent_of_the_mean_size": 10.5, "mean_absolute_difference_in_changes_between_members_as_percent_of_their_mean_size": 10.9}}}, {"quantity": "the segregation energy on the next site, 3.1 Å from the fault's middle, in eV", "methods_and_checks": [{"for": ["Be on a site of Al, at a charge of −1", "Mg on a site of Al, at a charge of −1", "Ca on a site of Al, at a charge of −1", "Zn on a site of Al, at a charge of −1", "Cd on a site of Al, at a charge of −1"], "about": "Each energy is against a site far from the fault, and is negative where the fault binds the guest. The fault is polar: in r²SCAN an electron's potential energy steps by +0.005 eV across it, as the height rises towards the cation face. So a negative guest lies 0.005 eV higher anywhere above the fault, until free carriers screen the step. Its energies are shifted to count from the crystal on the other side, with the repeated cell's own field taken out. Every method takes r²SCAN's step, so they agree more than they otherwise would. r²SCAN relaxed a member in VASP 6.6.1, with plane waves and PAW, and any other functional is a single point on that structure, scaled to its own volume but for HSE06, which had one k-point and adds r²SCAN's change from that to its mesh. No segregation energy has been checked against a measurement. Any checks and tests that are quoted were made in another program, our DFT code, on like cells. On 33 cases in semiconductors, the two programs' segregation energies differed on average by 0.005 eV (2%) in r²SCAN and 0.004 (2%) in HSE06, and at most by 0.04 of 1.5 eV."}, {"for": ["B on a site of Al, neutral", "Sc on a site of Al, neutral", "Ga on a site of Al, neutral", "As on a site of Al, neutral", "Y on a site of Al, neutral", "In on a site of Al, neutral", "Sb on a site of Al, neutral", "Tl on a site of Al, neutral"], "about": "Each energy is against a site far from the fault, and is negative where the fault binds the guest. r²SCAN relaxed a member in VASP 6.6.1, with plane waves and PAW, and any other functional is a single point on that structure, scaled to its own volume but for HSE06, which had one k-point and adds r²SCAN's change from that to its mesh. No segregation energy has been checked against a measurement. Any checks and tests that are quoted were made in another program, our DFT code, on like cells. On 33 cases in semiconductors, the two programs' segregation energies differed on average by 0.005 eV (2%) in r²SCAN and 0.004 (2%) in HSE06, and at most by 0.04 of 1.5 eV."}, {"for": ["C on a site of Al, at a charge of +1", "Si on a site of Al, at a charge of +1", "Ti on a site of Al, at a charge of +1", "Ge on a site of Al, at a charge of +1", "Zr on a site of Al, at a charge of +1", "Sn on a site of Al, at a charge of +1"], "about": "Each energy is against a site far from the fault, and is negative where the fault binds the guest. The fault is polar: in r²SCAN an electron's potential energy steps by +0.005 eV across it, as the height rises towards the cation face. So a positive guest lies 0.005 eV higher anywhere below the fault, until free carriers screen the step. Its energies are shifted to count from the crystal on the other side, with the repeated cell's own field taken out. Every method takes r²SCAN's step, so they agree more than they otherwise would. r²SCAN relaxed a member in VASP 6.6.1, with plane waves and PAW, and any other functional is a single point on that structure, scaled to its own volume but for HSE06, which had one k-point and adds r²SCAN's change from that to its mesh. No segregation energy has been checked against a measurement. Any checks and tests that are quoted were made in another program, our DFT code, on like cells. On 33 cases in semiconductors, the two programs' segregation energies differed on average by 0.005 eV (2%) in r²SCAN and 0.004 (2%) in HSE06, and at most by 0.04 of 1.5 eV."}], "members": [{"member": "Be on a site of Al, at a charge of −1", "r2SCAN": 0.027, "HSE06": 0.021, "PBEsol": 0.026}, {"member": "B on a site of Al, neutral", "r2SCAN": 0.049, "HSE06": 0.041, "PBEsol": 0.041}, {"member": "C on a site of Al, at a charge of +1", "r2SCAN": 0.054, "HSE06": 0.045, "PBEsol": 0.043}, {"member": "Mg on a site of Al, at a charge of −1", "r2SCAN": -0.017, "HSE06": -0.019, "PBEsol": -0.017}, {"member": "Si on a site of Al, at a charge of +1", "r2SCAN": 0.014, "HSE06": 0.016, "PBEsol": 0.013}, {"member": "Ca on a site of Al, at a charge of −1", "r2SCAN": -0.041, "HSE06": -0.043, "PBEsol": -0.042}, {"member": "Sc on a site of Al, neutral", "r2SCAN": -0.04, "HSE06": -0.038, "PBEsol": -0.041}, {"member": "Ti on a site of Al, at a charge of +1", "r2SCAN": -0.042, "HSE06": -0.038, "PBEsol": -0.047}, {"member": "Zn on a site of Al, at a charge of −1", "r2SCAN": 0.006, "HSE06": 0.003, "PBEsol": 0.006}, {"member": "Ga on a site of Al, neutral", "r2SCAN": 0.004, "HSE06": 0.004, "PBEsol": 0.004}, {"member": "Ge on a site of Al, at a charge of +1", "r2SCAN": 0.007, "HSE06": 0.011, "PBEsol": 0.008}, {"member": "As on a site of Al, neutral", "r2SCAN": -0.029, "HSE06": -0.03, "PBEsol": -0.028}, {"member": "Y on a site of Al, neutral", "r2SCAN": -0.049, "HSE06": -0.047, "PBEsol": -0.049}, {"member": "Zr on a site of Al, at a charge of +1", "r2SCAN": -0.058, "HSE06": -0.054, "PBEsol": -0.061}, {"member": "Cd on a site of Al, at a charge of −1", "r2SCAN": -0.014, "HSE06": -0.016, "PBEsol": -0.011}, {"member": "In on a site of Al, neutral", "r2SCAN": -0.015, "HSE06": -0.012, "PBEsol": -0.011}, {"member": "Sn on a site of Al, at a charge of +1", "r2SCAN": -0.012, "HSE06": -0.005, "PBEsol": -0.008}, {"member": "Sb on a site of Al, neutral", "r2SCAN": -0.037, "HSE06": -0.038, "PBEsol": -0.035}, {"member": "Tl on a site of Al, neutral", "r2SCAN": -0.019, "HSE06": -0.016, "PBEsol": -0.015}], "agreement": {"margin": 0.01, "all methods": {"on_each_member's_sign": {"agree": 15, "disagree": 0, "too_close_to_tell": 4}, "on_each_pair's_order": {"agree": 135, "disagree": 0, "too_close_to_tell": 36}}, "HSE06 against r2SCAN": {"on_each_member's_sign": {"agree": 15, "disagree": 0, "too_close_to_tell": 4}, "on_each_pair's_order": {"agree": 135, "disagree": 0, "too_close_to_tell": 36}, "mean_difference": -0.000158, "mean_absolute_difference_as_percent_of_the_mean_size": 12.2, "mean_absolute_difference_in_changes_between_members_as_percent_of_their_mean_size": 13.4}, "PBEsol against r2SCAN": {"on_each_member's_sign": {"agree": 15, "disagree": 0, "too_close_to_tell": 4}, "on_each_pair's_order": {"agree": 142, "disagree": 0, "too_close_to_tell": 29}, "mean_difference": -0.000632, "mean_absolute_difference_as_percent_of_the_mean_size": 9.4, "mean_absolute_difference_in_changes_between_members_as_percent_of_their_mean_size": 11.5}}}]}